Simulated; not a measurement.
{"material": "P6₃/mmc BN(0001) on P-3m1 BaMg₂Sb₂(0001)", "family": "junctions of semiconductors and insulators", "design": {"substrate": "BaMg2Sb2", "film": "BN", "fit": 1}, "method": "One abrupt interface between two stoichiometric slabs in vacuum, at 0 K, with the film strained to the substrate. Indices are on the axes of each space group's standard setting. Each crystal was relaxed beforehand in r²SCAN+rVV10 in VASP. The learned potential PET-MAD ranked its faces and endings, and with D3 chose the arrangement, and but for magnetic metals and some other magnets set the film's thinning and inner displacements and each slab's far face, which DFT holds as they are. r²SCAN+rVV10 in our DFT code (PAW, 480 eV, dipole correction) relaxed up to 6 Å on each side of the interface, and the same atoms of each slab alone, for up to three pairs of endings. The values are those of the pair with the highest work of separation less the cost of its two cuts, which is the potential's less what the bare slabs gain in DFT. Band edges are those of the unstrained bulk crystals in HSE06, plus any spin–orbit shift from r²SCAN in VASP, lined up by the atoms' potentials in each slab's middle, and followed to the interface along any field there.", "check_against_measurements": {"summary": "The valence offsets were compared with published measurements on 103 pairs, whatever face was measured, and the conduction offsets on 40, many of them derived from measured gaps. They were 0.91 and 0.93 eV off (root mean square). Half of the valence offsets were within 0.38 eV, but 19 missed by over 1 eV, and the worst by 3.9 eV. Sorted afterwards, those with a face that is said to be made neutral by a partly filled plane, or with a warning of a field, did no better than predicting no change, and those with a gap of over 6 eV were about 1.2 eV off. The work and the dipole are unchecked. About a fifth of the library was added after this comparison: most of its magnets, ordered alloys and semimetals, every crystal of over 24 atoms, and those with Pr, Nd or a noble gas.", "properties": {"valence offset": {"bar": "missed, with a mean error in a change of 0.92 eV, against a bar of 0.35 and 1.76 for predicting no change", "least_change_taken_as_resolved": "0.95 eV"}, "conduction offset": {"bar": "missed, with a mean error in a change of 0.70 eV, against a bar of 0.35 and 1.42 for predicting no change", "least_change_taken_as_resolved": "0.95 eV"}}}, "warnings": ["Nothing tests how far the two crystals would react in time, or whether this interface could be grown. Other faces, endings or oxygen contents can give very different values."], "substrate": {"formula": "BaMg2Sb2", "space_group": "P-3m1", "lattice_lengths_A": [4.776, 4.776, 8.149], "face": "(0001)", "cells_in_the_ending": 1, "outer_planes_before_relaxing": "Mg, Sb at 0.9 Å", "on_the_relaxed_bare_face": "each element's outermost atom lies at a depth of 0.0 Å for Mg, 0.5 Å for Sb and 2.8 Å for Ba", "hse06_gap_eV": 1.17, "r2scan_rvv10_gap_without_spin_orbit_coupling_eV": 1.16, "spin_orbit_coupling_included": true, "bare_ionisation_energy_eV": 4.19, "bare_electron_affinity_eV": 3.03}, "film": {"formula": "BN", "space_group": "P6_3/mmc", "lattice_lengths_A": [2.502, 2.502, 6.471], "face": "(0001)", "cells_in_the_ending": 1, "outer_planes_before_relaxing": "BN, BN at 3.2 Å", "on_the_relaxed_bare_face": "each element's outermost atom lies at a depth of 0.0 Å for N and 0.0 Å for B", "note": "The lattice lengths are the unstrained crystal's, and the bare levels the strained film's.", "hse06_gap_eV": 5.52, "r2scan_rvv10_gap_without_spin_orbit_coupling_eV": 4.72, "spin_orbit_coupling_included": false, "bare_ionisation_energy_eV": 6.01, "bare_electron_affinity_eV": 0.49}, "fit": "4 cells of BN(0001) on 1 of BaMg₂Sb₂(0001), with [2-1-10] along [11-20], in 19.8 Å² and 63 atoms; the film is strained by −4.6% and −4.6% in the plane and −2.3% along its normal", "values": {"valence_offset_eV": -3.01, "conduction_offset_eV": 1.34, "work_of_separation_J_per_m2": 0.39, "shortest_distance_across_A": 2.62, "interface_dipole_eV": -1.19, "alignment": "straddling (type I), with the lower conduction edge in BaMg₂Sb₂ and the higher valence edge in BaMg₂Sb₂"}, "standard_errors": {}, "definitions": {"valence_offset_eV": "The film's valence edge less the substrate's.", "conduction_offset_eV": "The film's conduction edge less the substrate's.", "work_of_separation_J_per_m2": "The energy to part the interface into two relaxed slabs, with the film still strained.", "shortest_distance_across_A": "The shortest distance between an atom of the substrate and one of the film.", "interface_dipole_eV": "How far joining raises the film's levels against the substrate's, from where a common vacuum level puts them."}, "search": ["the learned potential PET-MAD, with D3's dispersion, relaxed 32 placings, and has a work of separation of 0.35 J/m² for this one", "BaMg₂Sb₂ ends, before relaxing and in one cell of its face, in Mg, Sb at 0.9 Å", "BN ends, before relaxing and in one cell of its face, in BN, BN at 3.2 Å"], "other_endings": [], "bonding": "shortest distance across 2.62 Å (N–Mg, the film's atom first); contacts within 1.17 times their covalent radii and 0.7 Å of both atoms' shortest: none", "structure": {"cell_A": [[4.776, 0.0, 0.0], [-2.388, 4.136, 0.0], [0.0, 0.0, 56.0]], "symbols": "Mg Sb Ba Sb Mg Mg Sb Ba Sb Mg Mg Sb Ba Sb Mg B N B N B N B N B N B N B N B N B N B N B N B N B N B N B N B N B N B N B N B N B N B N B N B N", "substrate_atoms": 15, "positions_from_the_learned_potential_A": [[2.38, 1.38, 7.45], [-0.0, 2.76, 7.99], [0.0, 0.0, 10.29], [2.39, 1.38, 12.47], [0.0, 2.76, 13.35], [2.39, 1.38, 15.37], [0.0, 2.76, 16.25], [0.0, 0.0, 18.43], [2.39, 1.38, 20.62], [0.0, 2.76, 21.5], [2.39, 1.38, 23.52], [0.0, 2.76, 24.39], [2.39, 4.14, 26.59], [2.39, 1.38, 28.77], [-0.0, 2.76, 29.39], [3.55, 0.73, 48.55], [2.35, 0.04, 48.54], [2.34, 0.03, 45.28], [3.53, 0.72, 45.29], [3.55, 0.73, 42.05], [2.35, 0.04, 42.05], [2.35, 0.04, 38.89], [3.55, 0.73, 38.89], [3.6, 0.69, 35.67], [2.4, 0.0, 35.67], [2.38, 0.0, 32.33], [3.58, 0.69, 32.47], [1.16, 0.73, 48.55], [4.74, 0.04, 48.54], [4.73, 0.03, 45.28], [1.14, 0.72, 45.29], [1.16, 0.73, 42.05], [4.74, 0.04, 42.05], [4.74, 0.04, 38.89], [1.16, 0.73, 38.89], [1.21, 0.69, 35.67], [0.01, 0.0, 35.66], [4.77, 0.0, 32.46], [1.19, 0.69, 32.46], [2.35, 2.8, 48.55], [1.16, 2.11, 48.54], [1.14, 2.1, 45.28], [2.34, 2.79, 45.29], [2.35, 2.79, 42.05], [1.16, 2.1, 42.05], [1.16, 2.1, 38.89], [2.35, 2.79, 38.89], [2.4, 2.76, 35.67], [1.21, 2.07, 35.67], [1.19, 2.07, 32.33], [2.38, 2.76, 32.48], [-0.04, 2.8, 48.55], [3.55, 2.11, 48.54], [3.53, 2.1, 45.28], [-0.05, 2.79, 45.29], [-0.04, 2.79, 42.05], [3.55, 2.1, 42.05], [3.55, 2.1, 38.89], [-0.04, 2.79, 38.89], [0.01, 2.76, 35.67], [-1.18, 2.07, 35.67], [3.57, 2.07, 32.34], [-0.01, 2.76, 32.04]], "relaxed_positions_A": [[2.38, 1.38, 7.45], [-0.0, 2.76, 7.99], [0.0, 0.0, 10.29], [2.39, 1.38, 12.47], [0.0, 2.76, 13.35], [2.39, 1.38, 15.37], [0.0, 2.76, 16.25], [0.0, 0.0, 18.43], [2.39, 1.38, 20.62], [0.0, 2.76, 21.5], [2.39, 1.38, 23.52], [0.0, 2.76, 24.39], [2.39, 4.14, 26.57], [2.38, 1.38, 28.82], [-0.0, 2.76, 29.46], [3.58, 0.71, 48.59], [2.39, 0.02, 48.58], [2.37, 0.0, 45.32], [3.57, 0.69, 45.33], [3.58, 0.7, 42.09], [2.39, 0.01, 42.09], [2.39, 0.01, 38.93], [3.58, 0.7, 38.93], [3.59, 0.69, 35.68], [2.4, 0.0, 35.67], [2.38, 0.0, 32.35], [3.58, 0.69, 32.48], [1.19, 0.71, 48.59], [4.78, 0.02, 48.58], [4.76, 0.0, 45.32], [1.18, 0.69, 45.33], [1.19, 0.7, 42.09], [4.78, 0.01, 42.09], [4.78, 0.01, 38.93], [1.19, 0.7, 38.93], [1.2, 0.69, 35.68], [0.01, 0.0, 35.68], [4.77, 0.0, 32.45], [1.19, 0.69, 32.48], [2.39, 2.78, 48.59], [1.19, 2.09, 48.58], [1.18, 2.07, 45.32], [2.37, 2.76, 45.33], [2.39, 2.77, 42.09], [1.19, 2.08, 42.09], [1.19, 2.08, 38.93], [2.39, 2.77, 38.93], [2.4, 2.76, 35.68], [1.2, 2.07, 35.68], [1.19, 2.07, 32.35], [2.38, 2.76, 32.48], [-0.0, 2.78, 48.59], [3.58, 2.09, 48.58], [3.57, 2.07, 45.32], [-0.01, 2.76, 45.33], [0.0, 2.77, 42.09], [3.58, 2.08, 42.09], [3.58, 2.08, 38.93], [0.0, 2.77, 38.93], [0.01, 2.76, 35.68], [-1.19, 2.07, 35.67], [3.57, 2.07, 32.35], [-0.0, 2.76, 32.09]], "largest_force_eV_per_A": 0.019}, "notes_on_the_results": {"warnings": ["In the slab of BN, the elements' potentials have shifted from the bulk's by amounts that differ by 0.44 eV, and their mean places its edges."]}, "run_times": ["structure search with the learned potential PET-MAD and D3 (63 atoms): 265 s on 16 vCPUs (AMD EPYC).", "r²SCAN+rVV10 potentials and edges of a bulk crystal in our DFT code, 2 runs (4 to 5 atoms): 3 to 6 s each on 16 vCPUs (AMD EPYC).", "HSE06 band edges of a bulk crystal in our DFT code, 2 runs (4 to 5 atoms): 4 to 8 s each on 16 vCPUs (AMD EPYC).", "r²SCAN+rVV10 relaxation of a slab in our DFT code, 3 runs (15 to 63 atoms): 18 to 67 s each on 16 vCPUs (AMD EPYC, Intel Xeon).", "r²SCAN+rVV10 single point of a slab in our DFT code, 3 runs (15 to 63 atoms): 12 to 40 s each on 16 vCPUs (AMD EPYC, Intel Xeon)."]}